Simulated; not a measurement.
{"material": "amorphous Ge₃₀Sb₁₃Se₄₄.₅S₁₂.₅", "family": "chalcogenide glasses", "design": {"Ge": 30, "As": 0, "Sb": 13, "Si": 0, "Ga": 0, "chalcogens": {"Se": 78, "S": 22}}, "nominal_atomic_percent": {"Ge": 30, "Sb": 13, "Se": 44.46, "S": 12.54}, "method": "One small cell of this glass, which a learned potential quenched from the melt. r²SCAN-D3 in the DFT code relaxed the atoms without spin, in a cell whose volume the potential had set, and HSE06 was run on the result. A gap lies between a cell's highest filled and lowest empty levels at Γ. The gap without tail states leaves about four orbitals per hundred atoms out of each band. The formation energy is from the elements' crystals, with no correction. The quench is many orders of magnitude faster than any real melt's, and the glass has no hydrogen or pores, so a deposited film may be denser or lighter. This composition may crystallise or unmix when it is really melted. In tests r²SCAN-D3 lowered the potential's resting cells by 20 to 75 meV/atom, so the potential's structures are approximate.", "check_against_measurements": "None of these values has been checked against measurements.", "atoms_in_the_cell": {"Ge": 24, "S": 10, "Sb": 10, "Se": 35}, "shows_crystalline_order": false, "formation_energy_ev_per_atom": -0.168, "r2scan_gap_ev": 0.804, "r2scan_gap_without_tail_states_ev": 1.5, "hse06_gap_ev": 1.191, "hse06_gap_without_tail_states_ev": 1.909, "relaxation": {"converged": true, "steps": 34, "energy_change_ev": -4.866, "largest_force_left_ev_per_angstrom": 0.063}, "structure_from_the_learned_potential": {"cubic_cell_side_angstrom": 13.154, "positions_angstrom": {"Ge": [[8.921, 1.465, 12.725], [5.726, 11.45, 3.425], [12.433, 1.612, 0.493], [11.509, 12.78, 6.744], [8.475, 12.239, 5.07], [8.017, 2.824, 9.537], [5.573, 3.92, 4.231], [11.653, 8.681, 0.299], [0.51, 9.25, 3.181], [7.622, 1.122, 6.306], [0.895, 5.092, 6.8], [8.333, 4.936, 12.595], [4.215, 5.44, 0.528], [0.641, 11.945, 7.09], [9.524, 2.82, 6.116], [5.419, 2.054, 12.081], [2.55, 2.435, 0.016], [2.053, 5.457, 3.575], [0.137, 5.714, 1.831], [6.601, 9.027, 10.741], [0.94, 10.133, 9.627], [4.968, 3.107, 7.775], [7.694, 5.637, 6.25], [2.302, 11.634, 3.895]], "S": [[5.616, 9.806, 12.693], [2.02, 6.552, 5.574], [1.201, 12.401, 9.331], [5.946, 6.98, 10.227], [0.277, 11.469, 2.945], [9.764, 2.484, 10.898], [3.934, 6.292, 2.666], [3.897, 12.384, 2.527], [7.315, 6.568, 0.8], [3.403, 1.606, 11.23]], "Sb": [[0.039, 2.332, 4.304], [9.297, 6.584, 2.219], [8.041, 10.684, 0.228], [11.198, 8.974, 8.104], [4.309, 11.287, 11.083], [11.958, 0.299, 10.298], [3.938, 7.363, 8.839], [10.086, 9.353, 2.515], [5.744, 8.549, 5.24], [2.41, 4.995, 9.776]], "Se": [[4.724, 2.824, 1.137], [9.966, 11.254, 7.764], [8.34, 3.096, 1.144], [11.642, 1.6, 8.057], [8.239, 7.919, 5.918], [10.682, 0.256, 4.612], [0.202, 5.999, 8.877], [0.876, 8.235, 1.038], [10.628, 13.137, 0.399], [7.495, 12.911, 2.879], [5.355, 1.738, 5.589], [5.307, 5.325, 6.497], [11.02, 6.27, 0.199], [11.816, 8.283, 4.262], [7.379, 0.723, 8.645], [2.336, 13.026, 5.829], [2.529, 3.177, 3.938], [0.636, 9.488, 7.287], [6.943, 0.197, 12.148], [5.664, 11.119, 5.808], [11.891, 3.252, 2.18], [5.88, 10.597, 9.138], [12.202, 4.458, 5.459], [1.682, 4.745, 0.032], [2.755, 9.037, 10.751], [2.601, 9.328, 4.344], [8.232, 4.231, 4.377], [2.34, 3.309, 7.705], [12.987, 2.386, 11.449], [6.208, 9.22, 2.74], [1.383, 0.724, 1.167], [8.868, 9.274, 11.346], [8.99, 4.558, 8.048], [6.268, 3.925, 10.843], [12.002, 9.594, 10.557]]}}, "structure_relaxed_by_dft": {"cubic_cell_side_angstrom": 13.154, "positions_angstrom": {"Ge": [[8.473, 1.133, 13.074], [5.634, 11.96, 3.66], [12.111, 1.675, 0.693], [11.462, 12.661, 6.795], [8.574, 12.097, 5.11], [7.896, 2.465, 9.711], [6.388, 2.843, 3.785], [11.765, 8.867, 13.068], [0.483, 9.476, 3.213], [7.859, 0.923, 6.608], [1.353, 4.971, 6.851], [8.582, 4.877, 12.47], [4.521, 5.694, 0.63], [0.513, 11.727, 7.323], [9.62, 2.796, 6.397], [5.243, 2.223, 12.242], [2.409, 2.766, 0.205], [2.327, 5.767, 3.515], [0.065, 5.966, 1.84], [6.293, 9.144, 10.349], [0.386, 9.488, 9.625], [5.549, 3.498, 7.669], [8.095, 6.009, 6.264], [2.294, 11.792, 4.267]], "S": [[5.218, 8.767, 12.312], [2.353, 6.617, 5.774], [0.744, 11.755, 9.599], [6.584, 7.33, 9.124], [0.273, 11.737, 3.338], [9.524, 2.042, 11.251], [4.419, 6.443, 2.765], [3.748, 13.021, 3.113], [7.487, 6.53, 0.558], [3.197, 1.94, 11.394]], "Sb": [[0.479, 2.405, 4.069], [9.497, 6.73, 2.023], [8.076, 10.52, 0.102], [11.131, 8.694, 7.249], [3.537, 10.432, 11.647], [11.478, 0.381, 10.596], [4.458, 7.335, 7.737], [10.068, 9.537, 2.051], [5.717, 8.711, 4.675], [3.106, 5.476, 9.636]], "Se": [[4.601, 3.025, 1.241], [9.988, 11.023, 7.694], [8.437, 3.088, 1.21], [11.613, 1.415, 8.221], [8.213, 8.077, 4.809], [10.801, 0.234, 4.701], [0.647, 5.886, 8.935], [0.949, 8.764, 1.037], [9.845, 12.433, 0.428], [7.387, 0.357, 3.193], [5.62, 1.745, 5.92], [5.587, 5.525, 6.16], [11.226, 6.368, 13.105], [11.851, 8.373, 4.231], [7.216, 0.395, 8.889], [2.352, 12.857, 6.412], [2.836, 3.419, 4.003], [0.594, 9.257, 7.18], [6.375, 0.153, 12.45], [5.671, 11.107, 5.873], [12.116, 3.647, 2.324], [4.772, 10.742, 9.403], [12.608, 4.113, 5.849], [1.797, 5.104, 0.061], [2.055, 8.419, 10.882], [2.605, 9.476, 4.425], [8.423, 4.124, 4.58], [2.963, 3.455, 7.919], [12.827, 2.374, 11.498], [5.817, 9.985, 2.394], [1.293, 1.021, 1.296], [8.467, 9.901, 10.728], [8.799, 4.151, 8.404], [6.392, 3.929, 11.038], [11.439, 8.634, 10.026]]}}, "run_times": ["a learned potential's quench at 0.5 K/ps in LAMMPS, 4 melts to a run, 4 runs (399 to 400 atoms): 6,016 to 7,805 s each on 4 vCPUs (AMD EPYC).", "a learned potential's quench of 6 small cells in LAMMPS (79 atoms): 292 s on 4 vCPUs (AMD EPYC).", "r²SCAN-D3 relaxation, 6 runs (78 to 82 atoms): 146 to 505 s each on 16 vCPUs (AMD EPYC).", "r²SCAN-D3 single point, 6 runs (78 to 82 atoms): 10 to 22 s each on 16 vCPUs (AMD EPYC, Intel Xeon).", "HSE06 single point, 6 runs (78 to 82 atoms): 27 to 70 s each on 16 vCPUs (AMD EPYC, Intel Xeon)."]}